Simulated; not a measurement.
{"film": "amorphous InGaZnO₄ of low density (4.75 g/cm³)", "defect": "one added Cl", "series": "Added Cl atoms in amorphous InGaZnO₄ of low density (4.75 g/cm³), from site to site", "method": "Plane-wave PAW DFT in our DFT code, at the one k-point (¼, ¼, ¼) and at the film's own fixed lattice. r²SCAN found the structures, with the middle of a smooth cutoff at 330 eV in the searches and then at 540 eV. HSE06, DD-PBE0 and HISS are single points at those structures, at 510 eV. DD-PBE0 has 1/ε∞ = 0.337 of exact exchange, by the film's calculated ε∞, and HISS is a double range-separated hybrid. An even number of electrons was relaxed without spin, and then tested for a lower magnetic state in r²SCAN, but not in the hybrids. \"HSE06, relaxed\" is no single point, but has each structure converged again in HSE06. At each charge DFT relaxed starting structures about the site. Where a first round of those gave a form of the wanted sort, with an even number of electrons, a learned potential proposed more. The lowest form of that sort was taken, which needn't be the lowest in the cell. Where hops were searched, it then settled, step by step, into any lower minimum that it reaches with its charge kept, either over less than 0.2 eV or, if that minimum is no hop away, by a way no higher than its lowest hop. The film wasn't annealed about it. Only the ion Cl⁻ was searched, between the film's atoms or in the place of an O that it pushes out. The first starts lay within about 3.5 Å of the chosen O, and were followed wherever they relaxed to. A hop moves the defect by over 1.5 Å, or changes which anions are bonded to each other. It keeps its charge all the way, and in r²SCAN has a barrier back of at least 0.15 eV. Ways on which the charge leaves for a band weren't aimed at, and don't count. A move of under 2.5 Å counts only if the ion both loses a metal and gains one. Changing places with an O was hardly searched. A hop may only cross the void that it's in, and leaving that can take several times as much, so the lowest doesn't show how mobile it is. A hop's barrier is r²SCAN's highest saddle over the start, with no zero-point energy or correction for images. Where it has several, those within 0.1 eV of that one were tested too, and some lower ones, as where its prefactor is large. Its rate adds the waiting time over any of them that lengthens the wait by a quarter or more in some method. An untested one may still be the slowest. A rate is along that one way, and counts no time in any minimum but the start. A hop's end may fall further. A single hop may be undone, so these aren't the activation energies of diffusion. Climbing-image nudged elastic bands (NEBs) ran towards the likeliest neighbouring minima. A saddle was sought at each hump, and any that converged was relaxed down both sides, until saddles, or NEBs with no hump, joined the two ends, or a few rounds had run. The lowest hops found are given, with each sort of end in turn. Rates are from harmonic transition-state theory with quantum modes and no thermal expansion, times Skodje and Truhlar's tunnelling factor for a parabolic barrier. A prefactor is one saddle's rate divided by exp(−barrier/kT), so it includes the zero-point energy, which the barrier leaves out. Every method's rate has r²SCAN's prefactor, in which any other mode within 15 cm⁻¹ of zero counts as 15. The modes are the whole cell's, at the lower cutoff. Structures and charges are r²SCAN's. A way that was still unjoined after a few rounds of NEBs was dropped, unless those put it under every joined hop, in which case more were run. In, Ga and Zn count as bonded to O, F or N within 2.65, 2.35 and 2.5 Å, and to Cl within 0.35 more. Two anions are bonded within 2.1 Å, or 2.3 with Cl. A metal's count of O leaves out an added O₂. Its bond to O is broken or made if it passes that length by 0.15 Å on both sides.", "film's_making": "The film is modelled by 8 cubic, periodic and stoichiometric cells of 168 atoms, with no surface and no hydrogen of their own. A learned potential cooled each from a melt, at 10 K/ps from 1,900 to 700 K, in a swollen box that it then released, which left it less dense, with wider voids. r²SCAN relaxed the cells to zero pressure, though a cube keeps a shear stress of about 1 GPa, and aged them: it put a vacancy (neutral, and +2) or a proton at each O, or a hydride beside each metal atom, relaxed, undid that and relaxed again, and kept any form that was over 0.04 eV lower with no O–O or metal–metal bond. A wider search can still find lower ones. A sputtered or ALD film isn't made so, and its structure may differ.", "known_errors": "At 14 sites of seven such defects in two compositions, r²SCAN's search was repeated with about twice the starts and paths. Two, of F and Cl in an O's place, found lower starts and hadn't ended. Of the others' 14 lowest barriers, eight stayed within 0.05 eV, and six fell, by 3 to 23%, so a lower hop is often missed. Converged again in cells four times as large, in r²SCAN at the lower cutoff, 13 barriers moved by 0.06 eV (root mean square; 4% of their mean), and one of them by about 20%. Another, which moves 26 atoms, didn't converge there. At the same structures, 94 r²SCAN barriers, none of them O₂'s, differed in VASP by 0.05 eV (root mean square; 4% of their mean), and the oxide ion's by 9%. Against the RPA at the same structures, 131 barriers of F, Cl, N₂ and the oxide ion differed by 8% in r²SCAN, 4% in HSE06, 5% in DD-PBE0 and 14% in HISS (root mean squares, over their mean of 1.3 eV). These defects' prefactors weren't tested, and nor was the harmonic approximation.", "lab_check": "We know of no measured barrier or rate that is surely this defect's, so these values are unchecked.", "cell": {"atoms": "In24 Ga24 Zn24 O96", "side_Å": 13.98, "film's_density_g/cm³": 4.75}, "site": "cell 8, site 99, an O that was chosen at random, apart from its cell's others", "charges": [{"charge": "−1", "start": {"it_is": "a chloride ion", "its_anions": [{"atom": "Cl", "its_metals_(and_how_many_O_each_has)": "In at 2.60 Å (5 O), Zn at 2.71 Å (4 O)", "Bader_charge_e": -0.69}]}, "search": "21 relaxations at neighbouring places, 22 NEBs and 20 saddles, some of which may be the same", "hops": [{"hop": "Cl moves to another place", "its_move_Å": 2.44, "its_metals": {"kept": "none", "lost": "InZn", "gained": "Zn2"}, "saddles_on_the_way": 2, "film's_change": {"furthest_move": "Cl by 2.44 Å", "move_over_0.5_Å": "1 Cl and 4 O", "bonds_broken": "1 Ga–O and 2 Zn–O", "bonds_made": "1 Ga–O"}, "saddle": {"its_unstable_mode_moves_most": "O", "its_anions": [{"atom": "Cl", "its_metals_(and_how_many_O_each_has)": "Zn at 2.32 Å (5 O), Zn at 2.82 Å (3 O)", "Bader_charge_e": -0.69}], "moving_O's_metals": "Ga at 1.77 Å (4 O), Zn at 1.87 Å (3 O), Zn at 2.45 Å (5 O)", "atoms_within_3.5_Å_of_the_moving_O_xyz": "O 0.00 0.00 0.00; Ga 0.08 0.05 -1.77; Zn -0.23 -1.09 1.50; Zn -2.35 0.61 -0.32; O -1.04 1.61 -1.83; Ga -0.32 2.69 -0.43; O -1.68 2.28 0.71; O -1.15 -0.18 2.90; O 1.57 0.60 -2.69; Cl -2.88 -1.45 0.61; O -0.67 -1.03 -3.06; O 1.57 2.91 -0.21; O 0.27 -2.88 1.79; Zn 2.42 1.97 -1.55", "imaginary_wavenumber_cm⁻¹": 87}, "end": {"it_is": "a chloride ion", "its_anions": [{"atom": "Cl", "its_metals_(and_how_many_O_each_has)": "Zn at 2.28 Å (4 O), Zn at 2.63 Å (3 O)", "Bader_charge_e": -0.68}]}, "end_over_the_start_eV": {"r²SCAN": 0.46, "HSE06": 0.39, "DD-PBE0": 0.44, "HISS": 0.48, "HSE06, relaxed": 0.41}, "barrier_eV": {"r²SCAN": 0.66, "HSE06": 0.63, "DD-PBE0": 0.65, "HISS": 0.66, "HSE06, relaxed": 0.64}, "barrier's_range_across_methods": {"eV": 0.03, "percent_of_their_mean": 5}, "zero-point_change_eV": -0.02, "rates": {"100 °C": {"prefactor_THz": 55.0, "log10_of_the_rate_per_second": {"r²SCAN": 4.8, "HSE06": 5.2, "DD-PBE0": 5.0, "HISS": 4.8, "HSE06, relaxed": 5.0}, "range_in_decades": 0.5}, "250 °C": {"prefactor_THz": 54.0, "log10_of_the_rate_per_second": {"r²SCAN": 7.4, "HSE06": 7.7, "DD-PBE0": 7.5, "HISS": 7.3, "HSE06, relaxed": 7.5}, "range_in_decades": 0.3}, "400 °C": {"prefactor_THz": 54.0, "log10_of_the_rate_per_second": {"r²SCAN": 8.8, "HSE06": 9.0, "DD-PBE0": 8.9, "HISS": 8.8, "HSE06, relaxed": 8.9}, "range_in_decades": 0.3}}}, {"hop": "Cl moves to another place", "its_move_Å": 5.19, "its_metals": {"kept": "none", "lost": "InZn", "gained": "InGa"}, "saddles_on_the_way": 1, "film's_change": {"furthest_move": "Cl by 5.19 Å", "move_over_0.5_Å": "1 Cl, 4 O, 1 In and 1 Ga", "bonds_broken": "1 In–O", "bonds_made": "2 In–O"}, "saddle": {"its_unstable_mode_moves_most": "Cl", "its_anions": [{"atom": "Cl", "its_metals_(and_how_many_O_each_has)": "Zn at 2.37 Å (4 O)", "Bader_charge_e": -0.7}], "atoms_within_3.5_Å_of_the_moving_Cl_xyz": "Cl 0.00 0.00 0.00; Zn 2.06 -0.17 1.15; O 1.24 -1.25 -2.41; O -1.69 -1.27 2.15; Ga -0.95 -2.70 1.16; O 2.51 -1.93 0.29; O 2.18 1.70 1.75; Ga 0.90 0.37 -3.16; O 1.24 -0.66 3.03; Ga -0.59 -0.42 3.30", "imaginary_wavenumber_cm⁻¹": 58}, "end": {"it_is": "a chloride ion", "its_anions": [{"atom": "Cl", "its_metals_(and_how_many_O_each_has)": "Ga at 2.44 Å (4 O), In at 2.90 Å (5 O)", "Bader_charge_e": -0.7}]}, "end_over_the_start_eV": {"r²SCAN": 0.25, "HSE06": 0.23, "DD-PBE0": 0.25, "HISS": 0.29, "HSE06, relaxed": 0.25}, "barrier_eV": {"r²SCAN": 0.7, "HSE06": 0.71, "DD-PBE0": 0.71, "HISS": 0.74, "HSE06, relaxed": 0.72}, "barrier's_range_across_methods": {"eV": 0.04, "percent_of_their_mean": 5}, "zero-point_change_eV": 0.0, "rates": {"100 °C": {"prefactor_THz": 0.51, "log10_of_the_rate_per_second": {"r²SCAN": 2.2, "HSE06": 2.2, "DD-PBE0": 2.1, "HISS": 1.7, "HSE06, relaxed": 1.9}, "range_in_decades": 0.5}, "250 °C": {"prefactor_THz": 0.5, "log10_of_the_rate_per_second": {"r²SCAN": 4.9, "HSE06": 4.9, "DD-PBE0": 4.8, "HISS": 4.6, "HSE06, relaxed": 4.7}, "range_in_decades": 0.3}, "400 °C": {"prefactor_THz": 0.5, "log10_of_the_rate_per_second": {"r²SCAN": 6.4, "HSE06": 6.4, "DD-PBE0": 6.4, "HISS": 6.2, "HSE06, relaxed": 6.3}, "range_in_decades": 0.3}}}], "barriers_of_the_other_hops_that_were_found,_in_r²SCAN_at_the_lower_cutoff_eV": [0.8, 1.23], "notes": ["r²SCAN's search also met a minimum 0.57 eV under the start, with the defect 5.5 Å away and 2 of the atoms moved by over 0.5 Å."]}], "note_on_the_runs": "A run of rough relaxations has up to four, with the time of all and the steps of the longest.", "run_times": ["rough r²SCAN relaxations of a search, in our DFT code, 6 runs (169 atoms): 346 to 1,991 s each on 4 vCPUs (AMD EPYC, Intel Xeon).", "rough r²SCAN bands, with their saddles and descents, in our DFT code, 22 runs (169 atoms): 555 to 5,409 s each on 4 vCPUs (AMD EPYC, AMD EPYC 9755, Intel Xeon).", "r²SCAN saddle search and single point, in our DFT code, 2 runs (169 atoms): 438 to 579 s each on 8 vCPUs (AMD EPYC 9755).", "single points in HSE06, DD-PBE0, HISS, with the search for lower states, in our DFT code, 4 runs (169 atoms): 44 to 62 s each on one H100.", "HSE06 saddle search and single point, in our DFT code, 2 runs (169 atoms): 41 to 58 s each on one H100.", "r²SCAN relaxation and single point, in our DFT code, 2 runs (169 atoms): 295 to 359 s each on 8 vCPUs (AMD EPYC 9755).", "HSE06 relaxation and single point, in our DFT code, 2 runs (169 atoms): 26 to 29 s each on one H100.", "the whole cell's rough r²SCAN force constants, by finite differences, in our DFT code, 3 runs (169 atoms): 212 to 234 s each on one H100."]}